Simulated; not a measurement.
{"property": "local vibrational modes of a defect", "host": "rutile GeO₂", "formula": "GeO2", "defect": "Si on a site of Ge paired with a vacancy of O", "symbol": "Si_Ge–v_O", "charge": "0", "space_group_of_the_host": "P4_2/mnm", "series": ["Local modes of Si on a site of Ge paired with another defect, in rutile GeO₂", "Local modes of Si_Ge–v_O in rutile GeO₂, by charge", "Local modes of Si_Ge–v_O(0) across hosts"], "method": "Every value is calculated by DFT, and not measured, in the plane-wave PAW program VASP 6.6.1, and is in the meta-GGA r²SCAN unless it's under another method's name. The cell has 84 sites, on the lattice of r²SCAN in our DFT code, with one mean-value k-point, a cutoff of 500 eV and the PAW files Ge_d, O_GW_new and Si. Each run began with a rough one in PBEsol. The form and spin that it starts from were the lowest at this charge in HSE06, in a search of many sites, shapes and spins in our DFT code, on an earlier build, in which this charge is stable for some Fermi levels. That leaves out states whose carrier spreads into the host's bands. Such a search misses a lower form in about 4% of cases. r²SCAN relaxed that start, and moved the light atom (Si#1) by ±0.02 Å along three axes. The other force constants began as the perfect supercell's in r²SCAN, with guessed springs for new bonds. Those that a local mode needs were then calculated, by further moves along it, until at least 95% of it lay along calculated moves. That analysis is by our own code. To compare methods, the screened hybrid HSE06 and the GGAs PBEsol and RPBE were each set to relax the defect in that cell, and to move it there along the highest of those modes, up to three (only the highest of a degenerate set), allowing for a small change in their shape. All keep that one lattice. Each method's own would change its values. There is no dispersion term, spin–orbit coupling, temperature or zero-point expansion of the lattice.", "lab_check": "For modes of heavier atoms, r²SCAN passed a check against 45 measured lines in semiconductors, with none in an oxide. It found no mode for one. Its harmonic values of the rest were 2.0% off on average and 9% at worst, and its changes between defects in one host were 8% off, with the right sign in 269 of the 270 that were over 3%. HSE06 was about 2% off, and PBEsol and RPBE 3 to 4% too low. Over both H and heavier atoms, 45 isotope shifts were 4.6% off. Most of the measured lines were read in abstracts, reviews and tables, and no mode in a gap of the host's bands was among them.", "known_error": "In 95 defects in oxides, nitrides and other crystals with wide gaps, a cell of about twice this size changed local modes by 0.5% on average and 2.6% at most, but for one that relaxed otherwise. A 2×2×2 k-mesh changed those of about 120 defects by 0.2% on average and 3% at most. Harder PAW files at 950 eV changed 115 defects' modes by 0.5% on average and 7% at most. Moving every atom changed three defects' by at most 0.2%. A mode near a band's edge can count as local in one cell and not in another, and one can be missed if it's weakly localised, above all in a gap, or if it lies mostly on a displaced neighbour. Under 1,000 cm⁻¹ HSE06's values, which come from its forces, are now and then rough. ", "definitions": "A local mode here lies outside the perfect crystal's phonon bands (over 1% above their top, or in a gap and 2.5% clear of them), and has at least 30% of its kinetic energy on the light atoms and their neighbours. The defect's other atoms may have modes of their own, which are given apart, and only where they were calculated and lie over 2% above the bands. The point group is that of the atoms within about 3 Å of the defect, to 0.05 Å. Modes that it makes degenerate are given as one, at their mean, since the cell's shape and its k-points can split them, and can lower the point group too. Wavenumbers are harmonic unless they're called anharmonic, and are for each element's commonest isotope. Whether a mode shows in infrared absorption or Raman scattering isn't calculated. A light atom's force constants and own wavenumbers are with every other atom held, along its three principal axes, and aren't lines of a spectrum. Its quartiles are those of the wavenumbers among which its kinetic energy along that axis is shared once all atoms move. Inside the host's bands these are rough, since they rest mostly on the perfect crystal's force constants, and are no sharp lines. A small v is a vacancy.", "notes": ["The perfect host's force constants were calculated with the PAW file Ge_d_GW in place of Ge_d."], "structure_in_r²SCAN": {"shape": "One Si lies on a 6-fold site of Ge, with 5 O at 1.67 to 1.77 Å. A 3-fold site of O is empty, 2.17 Å from the Si.", "point_group": "C2v", "atoms_Å": {"Si#1": "0.000 0.000 0.000", "O#2": "1.181 1.185 0.004", "O#3": "0.608 -1.020 1.301", "O#4": "-1.018 0.615 -1.300", "O#5": "-1.014 0.622 1.303", "O#6": "0.609 -1.023 -1.304", "O#7": "2.865 2.888 0.005", "O#8": "1.151 1.162 2.864"}, "largest_force_left_eV/Å": 0.006}, "electrons_in_r²SCAN": {"net_spin_μB": 0, "least_gap_within_one_spin_at_the_k_point_eV": 2.49, "energies_of_other_net_spins_above_it_unrelaxed_eV": {"2 μB": 2.2}}, "top_of_the_host's_phonon_bands_in_r²SCAN": "864 cm⁻¹, from the force constants of a perfect cell of 144 sites. Those lack the long-range field of the longest longitudinal optical waves, which may lie higher, or in a gap. Without that field a gap among the optical bands can also close, and a mode in it then isn't listed.", "local_modes": [{"r²SCAN_wavenumber_cm⁻¹": 929, "degeneracy": 1, "lies": "8% above the host's phonon bands", "motion": "It mainly stretches O#2–Si#1.", "shares_of_its_kinetic_energy": {"O#2": 0.66, "O#7": 0.12, "Si#1": 0.11}, "moves_for_a_longest_of_1": {"Si#1": "-0.21 -0.22 0.00", "O#2": "0.71 0.71 -0.01", "O#3": "0.04 -0.07 0.05", "O#4": "-0.06 0.03 -0.05", "O#5": "-0.07 0.04 0.05", "O#6": "0.04 -0.06 -0.05", "O#7": "-0.31 -0.31 0.00", "O#8": "0.05 0.05 -0.02"}, "changes_of_bonds_with_those_moves": {"Si#1–O#2": 1.3}, "isotopes_in_r²SCAN": [{"change": "³⁰Si in place of ²⁸Si at Si#1", "wavenumber_cm⁻¹": 925, "shift_cm⁻¹": -3.2}, {"change": "¹⁸O in place of ¹⁶O at O#2", "wavenumber_cm⁻¹": 896, "shift_cm⁻¹": -33.0}], "by_method_cm⁻¹": {"r²SCAN": 929, "HSE06": 930, "PBEsol": 900, "RPBE": 909}, "methods'_range_as_%_of_their_mean": 3.3}, {"r²SCAN_wavenumber_cm⁻¹": 484, "degeneracy": 1, "lies": "in the gap between the host's phonon bands, from 471 to 502 cm⁻¹, but so near them that the longest longitudinal optical waves, which the cell lacks, may reach it", "shares_of_its_kinetic_energy": {"Si#1": 0.27, "O#8": 0.07, "O#2": 0.06, "O#4": 0.05, "O#6": 0.04, "O#5": 0.04, "O#3": 0.03}, "moves_for_a_longest_of_1": {"Si#1": "-0.72 -0.69 -0.06", "O#2": "-0.46 -0.43 -0.04", "O#3": "0.34 0.19 0.27", "O#4": "0.22 0.39 -0.32", "O#5": "0.26 0.34 0.22", "O#6": "0.35 0.23 -0.28", "O#7": "-0.14 -0.21 0.02", "O#8": "0.26 0.32 0.53"}, "changes_of_bonds_with_those_moves": {"Si#1–O#2": 0.38}, "direction_of_Si#1's_move": "87° from the c axis", "isotopes_in_r²SCAN": [{"change": "³⁰Si in place of ²⁸Si at Si#1", "no_value": "It then mixes with other modes, or no longer counts as local."}], "by_method_cm⁻¹": {"r²SCAN": 484, "HSE06": 480, "PBEsol": 465, "RPBE": 468}, "methods'_range_as_%_of_their_mean": 4.1}], "light_atoms_in_r²SCAN": [{"atom": "Si#1", "neighbours_Å": {"O#2": 1.673, "O#3": 1.761, "O#4": 1.762, "O#5": 1.765, "O#6": 1.766}, "principal_axes": [{"axis": "0.04 -0.02 1.00", "force_constant_eV/Å²": 34.8, "own_wavenumber_cm⁻¹": 582, "quartiles_cm⁻¹": [460, 590, 700]}, {"axis": "0.69 0.72 -0.01", "force_constant_eV/Å²": 30.2, "own_wavenumber_cm⁻¹": 542, "quartiles_cm⁻¹": [350, 480, 610]}, {"axis": "0.72 -0.69 -0.04", "force_constant_eV/Å²": 25.7, "own_wavenumber_cm⁻¹": 500, "quartiles_cm⁻¹": [350, 420, 620]}]}], "bonds_by_method_Å": {"Si#1–O#2": {"r²SCAN": 1.673, "HSE06": 1.673, "PBEsol": 1.684, "RPBE": 1.682}}, "host_crystal": {"primitive_cell_Å": ["0.0000 0.0000 2.8701", "4.4116 0.0000 0.0000", "0.0000 4.4116 0.0000"], "supercell_matrices": {"84 sites": [[3, -1, 0], [0, -2, -1], [-1, 1, -2]]}}, "run_times": ["r²SCAN relaxation, force constants and local modes, in VASP, in the small cell (83 atoms): 3,599 s on 16 vCPUs (AMD EPYC).", "HSE06 relaxation and displacements, in VASP, in the small cell (83 atoms): 1,973 s on 32 vCPUs (Intel Xeon).", "PBEsol relaxation and displacements, in VASP, in the small cell (83 atoms): 372 s on 16 vCPUs (AMD EPYC).", "RPBE relaxation and displacements, in VASP, in the small cell (83 atoms): 451 s on 16 vCPUs (Intel Xeon).", "r²SCAN single point at another spin, in VASP, in the small cell (83 atoms): 225 s on 16 vCPUs (Intel Xeon)."]}